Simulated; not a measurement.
{"formula": "AlCrSe3", "space_group": "Pnma", "property": "magnetic ground state among collinear orders", "method": {"name": "r²SCAN", "program": "dft", "known_error": "On insulators without a U in our tests, it told rightly whether a magnet has a net moment or is an antiferromagnet in 124 of 135, missed measured ordered moments by 0.4 μB on average, and gave an order to 9 of 22 that really have none. Its competing phases and elements may have used one too. Put on one zero, their energies agreed within 0.13 meV per atom in nine of ten, but about one magnetic run in fifty ended in another state."}, "notes": ["The moments are spins alone, and a site's is that within a sphere whose radius is about 0.4 of its atom's shortest bond.", "A label such as Se1 counts that element's sites, in the structure's order."], "caution": "Some of these results are doubtful; see the notes after them.", "values": {"magnetic_order": "ferromagnetic", "kind_of_order_is_decided_in_this_method": false, "net_moment_μB_per_formula_unit": 3.0, "magnetisation_T": 0.29, "site_moments_μB": {"Cr": 2.95, "Se1": -0.07, "Se2": -0.03, "Se3": -0.07}, "list_of_orders": [{"order": "parallel spins", "energy_meV_per_magnetic_atom": 0}, {"order": "spins opposed in none of the Cr–Cr pairs at 3.76 Å, none at 3.87 Å and half at 6.19 Å", "energy_meV_per_magnetic_atom": 0.6}, {"order": "spins opposed in none of the Cr–Cr pairs at 3.76 Å, none at 3.87 Å and all at 6.19 Å", "energy_meV_per_magnetic_atom": 0.7}, {"order": "spins opposed in none of the Cr–Cr pairs at 3.76 Å, half at 3.87 Å and half at 6.19 Å", "energy_meV_per_magnetic_atom": 8.1}, {"order": "spins opposed in all of the Cr–Cr pairs at 3.76 Å, half at 3.87 Å and all at 6.19 Å", "energy_meV_per_magnetic_atom": 41}]}, "structure": {"cell": {"a": 10.248, "b": 3.756, "c": 12.445}, "sites": [["Al", "4c", 0.2324, 0.25, 0.2072], ["Cr", "4c", 0.4038, 0.25, 0.8897], ["Se", "4c", 0.2656, 0.25, 0.3947], ["Se", "4c", 0.4077, 0.25, 0.6802], ["Se", "4c", 0.4252, 0.25, 0.0961]], "relaxed_in": "r²SCAN", "starting_structure": "a guess, made by putting other elements into another crystal's structure, and relaxing or resizing it with learned potentials"}, "ground_state": {"method": "r²SCAN", "program": "dft", "energy_above_hull_meV_per_atom": 0}, "notes_on_the_results": {"notes": ["By their coarse meshes of k-points, the list's energies can be several meV off.", "The magnetic order is undecided, since the lowest states are too close to rank with confidence. The values are for one of them.", "This is the lowest state found from 13 collinear starts. The list's distances and energies, per Cr, are from rougher runs with fewer k-points, on the structure relaxed from parallel spins. In the rougher runs, an opposed order at +0.7 meV per Cr has a gap in r²SCAN that is 0.16 eV wider than parallel spins'. The list leaves out further states, from +15.1 up.", "Without a U, the gap in r²SCAN of a compound with moments on an open d shell can be several times too narrow."]}}